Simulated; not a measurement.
{"property": "segregation of a dopant, solute or vacancy to a planar fault", "host": "CdS", "host_structure": "wurtzite", "fault": "I2 stacking fault on (0 0 0 1)", "guest": "As on a site of S, at a charge of −1", "series": ["Guests on sites of S at the I2 stacking fault on (0 0 0 1) in wurtzite CdS"], "definition": "A segregation energy is that of the cell with the guest at a site, less that with it at the reference, 13.1 Å from the fault's middle. A negative one means that the fault binds the guest. The cell has a uniform background of opposite charge, and no free carriers. The record is for this charge alone, which needn't be the stable one. The fault is polar: in r²SCAN an electron's potential energy steps by −0.079 eV across it, as the height rises towards the cation face. So a negative guest lies 0.079 eV higher anywhere below the fault, until free carriers screen the step. Its energies are shifted to count from the crystal on the other side, with the repeated cell's own field taken out. Every method takes r²SCAN's step, so they agree more than they otherwise would.", "method": "r²SCAN, with plane waves and PAW, in a fixed periodic cell of 192 sites, in which the faults lie 27 Å apart and the guest 14.4 Å from its images. The learned potential PET-MAD, which knows no charge, relaxed 20 starts, with the guest or its neighbours pushed off each site. r²SCAN relaxed every atom, from each ideal site, shaken and without symmetry. The plane waves faded out smoothly about a cutoff of 390 eV, with Gaussian smearing of 0.01 eV, and energies are taken to zero width. The k-mesh was 2×2×1, shifted off Γ. The DFT code's search for lower electronic states ran on each final structure, and included magnetic ones. HSE06 and PBEsol repeated the main sites as single points on r²SCAN's structures, at 300 and 300 eV. The structures were scaled by 0.991 for PBEsol, which brings the pure host to that functional's own volume. There is no spin–orbit coupling, and no vibration or temperature. Neighbours are listed out to 3.10 Å, or to 1.22 times the nearest one's distance if that is more.", "known_errors": "No segregation energy has been checked against a measurement. Wider or longer cells moved ten guests' energies by 0.003 eV (3%) on average, and at most by 0.019. A search with about three times the starts, and harder shakes, changed one of 32 cases drawn at random by over 0.01 eV: an interstitial H, by 0.08. None of those guests had a lone pair.", "segregation_energy_on_the_site_nearest_the_fault's_middle_eV": {"r2SCAN": 0.018, "HSE06": 0.019, "PBEsol": 0.018}, "agreement": "The methods agree on the sign. They span 0.001, or 5% of their mean size.", "lowest_site_near_the_fault": {"height_ang": 2.97, "segregation_energy_eV": {"r2SCAN": -0.006, "HSE06": -0.007, "PBEsol": -0.005}}, "sites": [{"height_ang": -0.42, "segregation_energy_eV": {"r2SCAN": 0.018, "HSE06": 0.019, "PBEsol": 0.018}, "r2SCAN": {"without_the_guest": {"stacking": "cubic", "neighbours_ang": "3 Cd at 2.545, 1 Cd at 2.550", "bader_charge_e": -0.94}, "neighbours_ang": "3 Cd at 2.535, 1 Cd at 2.540", "move_off_the_site_ang": 0.01, "bader_charge_e": -0.78, "gap_on_a_mesh_that_misses_the_band_edges_eV": 1.55}}, {"height_ang": 2.97, "segregation_energy_eV": {"r2SCAN": -0.006, "HSE06": -0.007, "PBEsol": -0.005}, "r2SCAN": {"without_the_guest": {"stacking": "cubic", "neighbours_ang": "4 Cd at 2.547", "bader_charge_e": -0.94}, "neighbours_ang": "4 Cd at 2.537", "move_off_the_site_ang": 0.0, "bader_charge_e": -0.79, "gap_on_a_mesh_that_misses_the_band_edges_eV": 1.58}}, {"height_ang": -3.8, "segregation_energy_eV": {"r2SCAN": 0.063}, "r2SCAN": {"without_the_guest": {"stacking": "hexagonal", "neighbours_ang": "3 Cd at 2.544, 1 Cd at 2.549", "bader_charge_e": -0.94}, "neighbours_ang": "3 Cd at 2.535, 1 Cd at 2.541", "move_off_the_site_ang": 0.01, "bader_charge_e": -0.78, "gap_on_a_mesh_that_misses_the_band_edges_eV": 1.5}}, {"height_ang": -10.57, "segregation_energy_eV": {"r2SCAN": 0.079}, "r2SCAN": {"without_the_guest": {"stacking": "hexagonal", "neighbours_ang": "4 Cd at 2.546", "bader_charge_e": -0.95}, "neighbours_ang": "4 Cd at 2.537", "move_off_the_site_ang": 0.0, "bader_charge_e": -0.79, "gap_on_a_mesh_that_misses_the_band_edges_eV": 1.48}}, {"height_ang": 13.12, "role": "the reference", "stands_at_eV": 0.0, "r2SCAN": {"without_the_guest": {"stacking": "hexagonal", "neighbours_ang": "4 Cd at 2.546", "bader_charge_e": -0.95}, "neighbours_ang": "4 Cd at 2.537", "move_off_the_site_ang": 0.0, "bader_charge_e": -0.79, "gap_on_a_mesh_that_misses_the_band_edges_eV": 1.49}}], "clean_fault_r2SCAN": {"energy_mJ_per_m2": 12.5, "expansion_along_the_normal_ang": 0.011, "volume_for_each_site_ang3": 25.41}, "perfect_crystal_r2SCAN": {"space_group": "P6_3mc (186)", "unstrained_cell_to_which_the_indices_refer": {"a_ang": 4.164, "b_ang": 4.164, "c_ang": 6.765, "alpha": 90.0, "beta": 90.0, "gamma": 120.0}, "bulk_modulus_at_fixed_shape_and_sites_GPa": 60, "unstrained_gap_eV": 1.64}, "structures_r2SCAN": {"about": "The atoms are those nearest the guest, in Å from it, with z along the fault's normal.", "cell_ang": [[12.492, -7.212, 0.0], [0.0, 14.424, 0.0], [-2.082, -1.202, 27.071]], "at_a_height_of_-0.42_ang": ["As 0.000 0.000 0.000", "Cd 2.075 1.198 0.829", "Cd -0.001 -2.396 0.829", "Cd -2.075 1.197 0.829", "Cd 0.000 0.000 -2.540", "S 2.120 1.224 3.424", "S 0.000 2.425 -3.441", "S 2.100 -1.213 -3.440", "S -0.001 -2.449 3.424", "S -2.100 -1.213 -3.441", "S -2.121 1.224 3.424", "S -2.122 3.640 0.005", "S 2.121 3.641 0.005", "S 4.214 0.016 0.005", "S -2.093 -3.658 0.005", "S 2.092 -3.658 0.005", "S -4.215 0.016 0.005"], "at_the_reference": ["As 0.000 0.000 0.000", "Cd -2.074 -1.198 0.832", "Cd 0.000 2.395 0.832", "Cd 2.074 -1.198 0.832", "Cd 0.000 0.000 -2.540", "Cd 0.000 0.000 4.130", "S -2.113 -1.220 3.422", "S 0.000 2.441 3.422", "S 2.114 -1.220 3.422", "S -2.089 3.659 0.004", "S 2.089 3.660 0.004", "S 4.214 -0.021 0.004", "S -2.125 -3.639 0.004", "S 2.125 -3.639 0.004", "S -4.214 -0.021 0.004", "S -2.097 -1.211 -3.451", "S 2.097 -1.211 -3.451", "S 0.000 2.421 -3.451"]}, "run_times": ["r²SCAN relaxation of the perfect crystal, in the DFT code (4 atoms): 13 s on 8 vCPUs (AMD EPYC).", "r²SCAN relaxation of a fault, with single points of it and of the perfect crystal, in the DFT code, 2 runs (16 to 28 atoms): 48 to 84 s each on 16 vCPUs (AMD EPYC).", "a search of a guest's sites and forms on the learned potential PET-MAD (192 atoms): 115 s on 16 vCPUs (AMD EPYC).", "r²SCAN runs of the wide cell without a guest, in the DFT code, 2 runs (192 atoms): 41 to 212 s each on 16 vCPUs (Intel Xeon).", "r²SCAN relaxation and single point of a guest at one site, in the DFT code, 5 runs (192 atoms): 545 to 828 s each on 16 vCPUs (AMD EPYC, Intel Xeon).", "HSE06 single points on r²SCAN's structures, in the DFT code (192 atoms): 87 s on one H100.", "PBEsol search for the perfect crystal's volume, in the DFT code (4 atoms): 5 s on 8 vCPUs (AMD EPYC).", "PBEsol single points on r²SCAN's structures, in the DFT code, 3 runs (192 atoms): 347 to 641 s each on 16 vCPUs (Intel Xeon)."]}